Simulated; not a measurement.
{"film": "amorphous In–Ga–Zn oxide (In:Ga:Zn = 2:1:1)", "defect": "one H in an oxygen vacancy", "series": "Single H atoms in oxygen vacancies in amorphous In–Ga–Zn oxide (In:Ga:Zn = 2:1:1), from site to site", "method": "Plane-wave PAW DFT in our DFT code, at the one k-point (¼, ¼, ¼) and at the film's own fixed lattice. r²SCAN found the structures, with the middle of a smooth cutoff at 330 eV in the searches and then at 540 eV. HSE06, DD-PBE0 and HISS are single points at those structures, at 510 eV. DD-PBE0 has 1/ε∞ = 0.267 of exact exchange, by the film's calculated ε∞, and HISS is a double range-separated hybrid. An even number of electrons was relaxed without spin, and then tested for a lower magnetic state in r²SCAN, but in the hybrids only at saddles with a narrow gap. \"HSE06, relaxed\" is no single point, but has each structure converged again in HSE06. At each charge DFT relaxed starting structures about the site, and for a full shell that stayed there a learned potential proposed more. The lowest form at the site was taken, which needn't be the lowest in the cell. Where hops were searched, it then settled, step by step, into any lower minimum that it reaches with its electrons kept, either over less than 0.2 eV or, if that minimum is no hop away, by a way no higher than its lowest hop. Values are for the settled form unless they say otherwise. Only forms with the H on metal were searched, and a hydroxyl beside trapped electrons may lie lower. Further electrons count as the defect's if a metal within 4.2 Å of the H has a good share of them, so their trap may be a new bond beside it. Some starts at −1 moved metals or an O by 1 to 3 Å to make room for one, and how fast such a form arises is unknown. The learned potential followed up only the first round of those starts, and only where that gave a new or lower form. A hop moves an O or H by over 1.5 Å to another site, or changes what an H is bonded to. It keeps any trapped electrons at every minimum and saddle on its way, and in r²SCAN has a barrier back of at least 0.15 eV. Its barrier is r²SCAN's highest saddle over the start, with no zero-point energy or correction for images. Where it has several, those within 0.1 eV of that one were tested too, and some lower ones, as where its prefactor is large. Its rate adds the waiting time over any of them that lengthens the wait by a quarter or more in some method. An untested one may still be the slowest. A rate is along that one way, and counts no time in any minimum but the start. A hop's end may fall further. A single hop may be undone, so these aren't the activation energies of diffusion. Climbing-image nudged elastic bands (NEBs) ran towards the likeliest neighbouring minima. A saddle was sought at each hump, and any that converged was relaxed down both sides, until saddles, or NEBs with no hump, joined the two ends, or a few rounds had run. The lowest hops found are given, with each sort of end in turn. Rates are from harmonic transition-state theory with quantum modes and no thermal expansion, times Skodje and Truhlar's tunnelling factor for a parabolic barrier. A prefactor is one saddle's rate divided by exp(−barrier/kT), so it includes the zero-point energy, which the barrier leaves out. Every method's rate has r²SCAN's prefactor, in which any other mode within 15 cm⁻¹ of zero counts as 15. The modes are the whole cell's, at the lower cutoff. Structures and charges are r²SCAN's. In, Ga and Zn count as bonded to O within 2.65, 2.35 and 2.5 Å, and to H within 2.45, 2.2 and 2.25. A bond to O is broken or made if it passes that by 0.15 Å on both sides. Coordinates are in Å from the O, the vacant site, the H or the middle of two H.", "film's_making": "The film is modelled by 8 cubic, periodic and stoichiometric cells of 171 atoms, with no surface and no hydrogen of their own. A learned potential cooled each from a melt, at 10 K/ps from 1,900 to 700 K, at no pressure. r²SCAN relaxed the cells to zero pressure, though a cube keeps a shear stress of about 1 GPa, and aged them: it put a vacancy (neutral, and +2) or a proton at each O, or a hydride beside each metal atom, relaxed, undid that and relaxed again, and kept any form that was over 0.04 eV lower with no O–O or metal–metal bond. A wider search can still find lower ones. A sputtered or ALD film isn't made so, and its structure may differ.", "known_errors": "At 34 sites r²SCAN's search was repeated with twice the effort and another seed. Of their 50 lowest barriers, 37 stayed within 0.05 eV. The rest moved by a median of 24%, and three several-fold, mostly as the defect began in another form. At the full cutoff and with opposite finite differences, 12 hops' r²SCAN prefactors moved by 0.08 of a decade (root mean square; 20%), but the harmonic approximation itself wasn't tested. Converged again in cells eight times as large, in r²SCAN at the lower cutoff, 61 barriers moved by 0.10 eV (root mean square; 12% of their mean), and most where the defect rearranges the film widely. Nine more had saddles whose filled level lay over r²SCAN's conduction edge or within 0.3 eV of it, and at least four of those ionised. Even with their electrons kept at the defect, the nine fell by 25% on average (17% in HSE06 at those structures), and two by over 75%. At the same structures, 31 r²SCAN barriers differed in VASP by 0.05 eV (root mean square; 6%). Against the RPA at the same structures, 36 barriers of defects with H were on average 12% lower in r²SCAN, and 7 to 8% in HSE06 and DD-PBE0, while HISS's scattered by 12%. For 24 of bare vacancies, the root mean square difference was 5% in HSE06 and DD-PBE0, 10% in r²SCAN and 14% in HISS.", "lab_check": "We found no measured barrier or rate that is known to be this defect's, so these values are unchecked. Models of films' anneals and transistors' drift that were built on like calculations have missed their tests against measurements.", "cell": {"atoms": "In36 Ga18 Zn18 O99", "side_Å": 13.11, "film's_density_g/cm³": 6.1}, "site": "cell 7, site 90 (InGa2), an O that was chosen at random, apart from its cell's others", "charges": [{"charge": "+1", "start": {"vacant_O_site_in_the_perfect_film": {"its_metals_(and_how_many_O_each_has)": "Ga at 1.86 Å (4 O), Ga at 1.90 Å (4 O), In at 2.05 Å (5 O)", "Bader_charge_e": -1.3, "electron's_potential_energy_over_the_mean_at_O_eV": -0.27}, "hydrogen_is": "H on metal", "hydrogen": [{"nearest_O_Å": 2.842, "its_metals": "In at 1.74 Å (4 O)", "Bader_charge_e": -0.36}]}, "search": "36 relaxations at neighbouring places, 26 NEBs and 31 saddles", "ionising": "It can give electrons to the conduction band, as it becomes a hydroxyl. In r²SCAN the lowest such way found has its top 0.92 eV over the start. That is only an upper bound, and has no rate, since the band lies well over its true edge at this k-point.", "hops": [{"hop": "from H on metal to a hydroxyl", "saddles_on_the_way": 1, "H_moves_Å": [1.65], "film's_change": {"furthest_move": "O by 0.71 Å", "move_over_0.5_Å": "3 O and 1 In", "bonds_broken": "1 In–O and 1 Zn–O", "bonds_made": "1 In–O"}, "saddle": {"its_unstable_mode_moves_most": "H", "hydrogen": [{"nearest_O_Å": 1.499, "its_metals": "In at 1.79 Å (3 O)", "Bader_charge_e": 0.02}], "atoms_within_3.5_Å_of_the_moving_H_xyz": "H 0.00 0.00 0.00; O -1.00 1.09 -0.26; In 1.77 -0.18 0.16; Zn -2.52 -0.04 -0.29; Ga -0.33 2.15 -1.62; O 1.46 2.05 1.19; In -0.61 2.39 1.42; O -2.02 -1.16 -1.75; O 1.47 1.92 -1.63; O -1.27 0.62 2.56; Ga -1.23 -1.22 2.36; O -2.30 -1.75 0.90; O 1.68 -2.19 -1.93", "imaginary_wavenumber_cm⁻¹": 880}, "end": {"hydrogen_is": "a hydroxyl", "hydrogen": [{"nearest_O_Å": 0.992, "next_O_Å": 2.69, "between_those_O_Å": 2.81, "nearest_O's_metals": "Ga at 1.92 Å (4 O), Zn at 1.99 Å (4 O), In at 2.30 Å (6 O)", "Bader_charge_e": 0.52}], "trapped_electrons": {"of_the_highest_filled_level": "In with 2 O has 32% (and gains 0.99 e)"}}, "end_over_the_start_eV": {"r²SCAN": 0.12, "HSE06": 0.03, "DD-PBE0": 0.05, "HISS": 0.13, "HSE06, relaxed": 0.02}, "barrier_eV": {"r²SCAN": 0.77, "HSE06": 0.76, "DD-PBE0": 0.78, "HISS": 0.84, "HSE06, relaxed": 0.76}, "barrier's_range_across_methods": {"eV": 0.08, "percent_of_their_mean": 11}, "zero-point_change_eV": -0.01, "rates": {"100 °C": {"prefactor_THz": 6.7, "log10_of_the_rate_per_second": {"r²SCAN": 2.5, "HSE06": 2.6, "DD-PBE0": 2.4, "HISS": 1.5, "HSE06, relaxed": 2.6}, "range_in_decades": 1.1, "H's_rate_over_D's": 2.0}, "250 °C": {"prefactor_THz": 4.8, "log10_of_the_rate_per_second": {"r²SCAN": 5.3, "HSE06": 5.4, "DD-PBE0": 5.2, "HISS": 4.6, "HSE06, relaxed": 5.4}, "range_in_decades": 0.8, "H's_rate_over_D's": 1.7}, "400 °C": {"prefactor_THz": 4.2, "log10_of_the_rate_per_second": {"r²SCAN": 6.9, "HSE06": 6.9, "DD-PBE0": 6.8, "HISS": 6.3, "HSE06, relaxed": 6.9}, "range_in_decades": 0.6, "H's_rate_over_D's": 1.5}}}, {"hop": "from H on metal to a hydroxyl", "saddles_on_the_way": 2, "H_moves_Å": [2.22], "film's_change": {"furthest_move": "O by 0.75 Å", "move_over_0.5_Å": "4 O, 1 In and 1 Zn", "bonds_broken": "1 In–O and 2 Zn–O", "bonds_made": "1 In–O and 1 Zn–O"}, "saddle": {"its_unstable_mode_moves_most": "H", "hydrogen": [{"nearest_O_Å": 1.437, "next_O_Å": 2.7, "between_those_O_Å": 3.02, "nearest_O's_metals": "Ga at 1.86 Å (4 O), In at 2.18 Å (5 O), In at 2.25 Å (6 O)", "its_metals": "In at 1.84 Å (4 O)", "Bader_charge_e": 0.04}], "atoms_within_3.5_Å_of_the_moving_H_xyz": "H 0.00 0.00 0.00; O 0.47 -0.93 -0.99; In 0.48 1.43 1.05; Ga 0.22 -2.30 0.24; O 2.25 1.44 -0.41; In 2.55 -0.29 -1.52; O -1.55 -2.65 -0.07; In -0.37 -0.66 -2.98; O 0.73 -2.32 1.99; O -2.01 2.39 0.75; O -3.16 0.16 -0.80; O 0.34 3.21 -0.61; O 1.31 0.69 -3.06; O 2.20 1.13 2.35; Zn 1.37 2.42 -2.00", "imaginary_wavenumber_cm⁻¹": 1053}, "end": {"hydrogen_is": "a hydroxyl", "hydrogen": [{"nearest_O_Å": 0.981, "next_O_Å": 2.5, "between_those_O_Å": 2.89, "nearest_O's_metals": "Ga at 1.93 Å (4 O), In at 2.28 Å (5 O), In at 2.35 Å (6 O)", "Bader_charge_e": 0.54}], "trapped_electrons": {"of_the_highest_filled_level": "In with 3 O has 31% (and gains 0.93 e)"}}, "end_over_the_start_eV": {"r²SCAN": 0.31, "HSE06": 0.26, "DD-PBE0": 0.29, "HISS": 0.45, "HSE06, relaxed": 0.23}, "barrier_eV": {"r²SCAN": 0.96, "HSE06": 0.99, "DD-PBE0": 1.02, "HISS": 1.13, "HSE06, relaxed": 1.0}, "barrier's_range_across_methods": {"eV": 0.16, "percent_of_their_mean": 16}, "zero-point_change_eV": -0.02, "rates": {"100 °C": {"prefactor_THz": 6.0, "log10_of_the_rate_per_second": {"r²SCAN": -0.3, "HSE06": -0.6, "DD-PBE0": -1.0, "HISS": -2.5, "HSE06, relaxed": -0.7}, "range_in_decades": 2.2, "H's_rate_over_D's": 2.5}, "250 °C": {"prefactor_THz": 3.2, "log10_of_the_rate_per_second": {"r²SCAN": 3.2, "HSE06": 3.0, "DD-PBE0": 2.7, "HISS": 1.6, "HSE06, relaxed": 2.9}, "range_in_decades": 1.6, "H's_rate_over_D's": 1.8}, "400 °C": {"prefactor_THz": 2.5, "log10_of_the_rate_per_second": {"r²SCAN": 5.2, "HSE06": 5.0, "DD-PBE0": 4.8, "HISS": 3.9, "HSE06, relaxed": 4.9}, "range_in_decades": 1.2, "H's_rate_over_D's": 1.6}}}, {"hop": "H moves among the metals", "saddles_on_the_way": 2, "H_moves_Å": [3.72], "film's_change": {"furthest_move": "In by 1.36 Å", "move_over_0.5_Å": "3 In, 6 O and 1 Zn", "bonds_broken": "4 In–O and 1 Zn–O", "bonds_made": "7 In–O and 1 Zn–O"}, "saddle": {"its_unstable_mode_moves_most": "H", "hydrogen": [{"nearest_O_Å": 2.325, "its_metals": "In at 1.88 Å (5 O), In at 2.03 Å (4 O)", "Bader_charge_e": -0.39}], "atoms_within_3.5_Å_of_the_moving_H_xyz": "H 0.00 0.00 0.00; In 1.08 0.59 1.42; In -0.06 -1.25 -1.60; O 1.29 -1.93 -0.11; O -1.28 1.37 1.47; O 0.96 2.39 -0.04; O -2.48 -0.82 -0.22; Ga -0.88 2.53 0.05; Zn 1.97 1.50 -1.41; O 2.84 0.52 0.17; O 1.75 -0.26 -2.33; Zn -2.87 0.34 1.31; O -1.61 -0.74 -2.89", "imaginary_wavenumber_cm⁻¹": 154}, "end": {"hydrogen_is": "H on metal", "hydrogen": [{"nearest_O_Å": 2.493, "its_metals": "Ga at 1.82 Å (4 O), In at 1.98 Å (5 O)", "Bader_charge_e": -0.48}]}, "end_over_the_start_eV": {"r²SCAN": 0.93, "HSE06": 1.18, "DD-PBE0": 1.23, "HISS": 1.58, "HSE06, relaxed": 1.17}, "barrier_eV": {"r²SCAN": 1.57, "HSE06": 1.66, "DD-PBE0": 1.68, "HISS": 1.85, "HSE06, relaxed": 1.66}, "barrier's_range_across_methods": {"eV": 0.28, "percent_of_their_mean": 17}, "zero-point_change_eV": -0.03, "rates": {"100 °C": {"prefactor_THz": 13.0, "log10_of_the_rate_per_second": {"r²SCAN": -8.1, "HSE06": -9.3, "DD-PBE0": -9.6, "HISS": -11.9, "HSE06, relaxed": -9.3}, "range_in_decades": 3.8, "H's_rate_over_D's": 1.2}, "250 °C": {"prefactor_THz": 11.0, "log10_of_the_rate_per_second": {"r²SCAN": -2.1, "HSE06": -3.0, "DD-PBE0": -3.2, "HISS": -4.8, "HSE06, relaxed": -3.0}, "range_in_decades": 2.7, "H's_rate_over_D's": 1.1}, "400 °C": {"prefactor_THz": 10.0, "log10_of_the_rate_per_second": {"r²SCAN": 1.2, "HSE06": 0.6, "DD-PBE0": 0.4, "HISS": -0.9, "HSE06, relaxed": 0.6}, "range_in_decades": 2.1, "H's_rate_over_D's": 1.1}}}]}], "note_on_the_runs": "A run of rough relaxations has up to four, with the time of all and the steps of the longest.", "run_times": ["rough r²SCAN relaxations of a search, in our DFT code, 9 runs (171 atoms): 441 to 670 s each on 8 vCPUs (AMD EPYC).", "rough r²SCAN bands, with their saddles and descents, in our DFT code, 26 runs (171 atoms): 173 to 2,255 s each on 8 vCPUs (AMD EPYC, Intel Xeon).", "r²SCAN saddle search and single point, in our DFT code, 4 runs (171 atoms): 243 to 324 s each on 8 vCPUs (AMD EPYC).", "single points in HSE06, DD-PBE0, HISS, with the search for lower states, in our DFT code, 6 runs (171 atoms): 39 to 121 s each on one H200.", "HSE06 saddle search and single point, in our DFT code, 3 runs (171 atoms): 28 to 36 s each on one H200.", "r²SCAN relaxation and single point, in our DFT code, 3 runs (171 atoms): 254 to 320 s each on 8 vCPUs (AMD EPYC).", "HSE06 relaxation and single point, in our DFT code, 3 runs (171 atoms): 25 to 43 s each on one H200.", "the whole cell's rough r²SCAN force constants, by finite differences, in our DFT code, 4 runs (171 atoms): 180 to 197 s each on one H200."]}